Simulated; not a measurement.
{"formula": "V6InSi", "space_group": "Pm-3", "property": "orbital make-up of the electronic states", "method": {"name": "r²SCAN, with Löwdin's projections of the states", "program": "our DFT code", "known_error": "In our tests on 61 crystals, our DFT code and VASP agreed within 0.05 eV on a centre and 1 point on a share nine times in ten, but another choice of orbitals often changes a share by 10 to 60% of itself, and typically moves a centre by 0.1 eV, or by 0.3 for an early metal's d and 0.7 for a metal's p."}, "notes": ["Our DFT code projects the states on free atoms' orbitals, made orthogonal by Löwdin's method, and our own script averages over energy, so counts and shares are approximate.", "A shell's centre is the mean energy of the middle 80% of its filled states, over all its element's atoms, and its marks are the means around their 10% and 90% points. Its count includes its share of the bonds, so a formally empty shell has one too.", "Energies are from the Fermi level, and states are counted down to −17 eV. A shell may have gaps between its marks, so its centre is a mean and needn't be a level. Weight in a distant band can pull a mark far out, and the centre too.", "Densities of states are of both spins, and are converged to about 5%, except beside narrow peaks and in dips. Those at the Fermi level are averaged over about 0.1 eV, so beside a steep edge they take in its tail.", "The rest of the states lies in shells that aren't named, such as most elements' outer s, or in no orbital, as between the atoms. Most metals' empty p shells aren't projected on, so their neighbours' counts and shares take in part of that weight.", "These states are calculated without spin–orbit coupling, which would split In 5p.", "The remaining notes are on the crystal's structure and ground state.", "r²SCAN can give a metal moments that are too large, or that the real one lacks, and can choose the wrong order."], "caution": "The crystal's structure or ground state is in some doubt; see the notes after the results.", "values": {"filled_shells": {"V 3d": {"electrons_per_atom": 4.0, "centre_eV": -1.46, "lower_mark_eV": -3.5, "upper_mark_eV": -0.3}, "In 5s": {"electrons_per_atom": 1.2, "centre_eV": -6.84, "lower_mark_eV": -7.6, "upper_mark_eV": -3.9}, "In 5p": {"electrons_per_atom": 2.8, "centre_eV": -2.78, "lower_mark_eV": -4.9, "upper_mark_eV": -0.9}, "Si 3p": {"electrons_per_atom": 3.2, "centre_eV": -3.5, "lower_mark_eV": -4.9, "upper_mark_eV": -1.5}}, "states_at_the_fermi_level_per_eV_per_atom": 1.34, "mean_states_per_eV_per_atom_in_ranges_from_the_fermi_level": {"−1.5 to 0 eV": 1.19, "−0.3 to 0 eV": 1.27, "0 to 0.3 eV": 1.02, "0 to 1.5 eV": 0.72}, "shares_at_the_fermi_level_percent": {"V 3d": 86, "In 5p": 3, "Si 3p": 2, "the rest": 8}, "states_at_the_fermi_level_per_eV_per_atom_of_its_element": {"V 3d": 1.55, "In 5s": 0.024, "In 5p": 0.35, "Si 3p": 0.19}}, "structure": {"cell": {"a": 4.83}, "sites": [["V", "6f", 0.2655, 0, 0.5], ["In", "1a", 0, 0, 0], ["Si", "1b", 0.5, 0.5, 0.5]], "relaxed_in": "r²SCAN", "starting_structure": "a guess, made by putting other elements into a structure that a learned potential had relaxed, and scaling its cell"}, "ground_state": {"method": "r²SCAN", "program": "our DFT code", "energy_above_hull_meV_per_atom": 105, "magnetic_order": "antiferromagnetic", "kind_of_order_is_decided_in_this_method": false}, "notes_on_the_results": {"notes": ["Within 1.5 eV of the Fermi level the density of states, per eV and atom and averaged over about 0.1 eV, is highest (1.48) at −0.40 eV. It stays above half of that from −2.23 to +0.28 eV, which reaches beyond those 1.5 eV. Within 1.5 eV of the Fermi level it is lowest (0.40) at +0.50 eV.", "The remaining notes are on the crystal's structure and ground state.", "The magnetic order is undecided, since the lowest states are too close to rank with confidence.", "In its magnetic order, a distortion strains the crystal by up to 0.7% and shifts atoms by up to 0.02 Å, which is averaged out in the structure that is given."]}, "run_times": {"this_property": ["Our DFT code, r²SCAN single point with density of states (16 atoms, 200 k-points, 1,400-point k-mesh for the density of states, spin-polarised): 2.2 min on 16 vCPUs (AMD EPYC)."]}}